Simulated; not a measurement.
{"formula": "ScHf3Ir12", "space_group": "P4/mmm", "property": "plasma frequency and Fermi velocity", "method": {"name": "r²SCAN", "program": "The DFT code and BoltzTraP2 26.3.1", "known_error": "In our tests on 28 metals, its plasma frequencies missed the measured ones by 13% in the median and were mostly too high, most of all in the magnets Fe and FeSn, at 1.7 and 2.6 times the measured."}, "notes": ["The sums over the Fermi surface are at 300 K, without spin–orbit coupling. The plasma frequency is Drude's, unscreened. All electrons are taken to have one mean free path λ, which isn't calculated. Correlations that make electrons heavier are left out."], "caution": "Some of these results are doubtful; see the notes after them.", "structure": {"cell": {"a": 3.938, "c": 15.735}, "sites": [["Sc", "1a", 0, 0, 0], ["Hf", "1b", 0, 0, 0.5], ["Hf", "2g", 0, 0, 0.2491], ["Ir", "1c", 0.5, 0.5, 0], ["Ir", "1d", 0.5, 0.5, 0.5], ["Ir", "2h", 0.5, 0.5, 0.2495], ["Ir", "4i", 0, 0.5, 0.1246], ["Ir", "4i", 0, 0.5, 0.3747]], "relaxed_in": "r²SCAN", "starting_structure": "a guess, made by putting other elements into another crystal's structure, and relaxing or resizing it with learned potentials"}, "values": {"plasma_frequency_eV": 5.44, "rms_fermi_velocity_1e5_m_per_s": 4.45, "resistivity_times_mean_free_path_1e-16_ohm_m2": 8.39, "lowest_plasma_frequency_eV": 5.01, "highest_plasma_frequency_eV": 5.64, "resistivity_times_mean_free_path_along_best_axis_1e-16_ohm_m2": 7.81, "resistivity_times_mean_free_path_along_worst_axis_1e-16_ohm_m2": 9.85}, "ground_state": {"method": "r²SCAN", "program": "dft", "energy_above_hull_meV_per_atom": 6, "magnetic_order": "none"}, "notes_on_the_results": {"notes": ["The plasma frequency is 5.64 eV in the ab plane and 5.01 along c, with a root mean square of 5.44. On their own k-mesh, these sums have 0.87 states per eV and atom at the Fermi level.", "The resistivity times λ is 7.81 × 10⁻¹⁶ Ω m² in the ab plane and 9.85 along c, with a harmonic mean of 8.39.", "A check of the slopes at some points suggests that the interpolation makes the plasma frequency about 6% too low."]}, "run_times": {"this_property": ["r²SCAN single point with band energies, 33 runs (16 atoms, 196 k-points): from 14 s (bands at 98 k-points) to 92 s (bands at 689 k-points) on 16 vCPUs, summing to 27 min.", "BoltzTraP2, band interpolation and Boltzmann transport, 5 runs (16 atoms, 20 bands): from 5 s (44 irreducible k-points) to 19 s (1,377 irreducible k-points) on 4 vCPUs (AMD EPYC), summing to 44 s.", "BoltzTraP2, band interpolation and Boltzmann transport, 2 runs (16 atoms, 20 bands): 76 s (3,750 irreducible k-points) and 10 min (10,008 irreducible k-points) on 32 vCPUs.", "Together these used 13 vCPU-hours."]}}